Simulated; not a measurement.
{"series": "Pairs of Ge on a site of Ga with a defect on a site of N in wurtzite GaN, at the charge +1", "what_changes": "the partner", "about": "These values are gathered from the members' own records, and the series may have further members that aren't given here. A pair of members is compared in the methods that have both. The methods disagree on it if two put it in opposite orders, each by more than any stated margin, and it's otherwise too close to tell if one is within that margin. Signs are counted likewise. A percentage is null where the mean size is within the margin. Agreement between methods doesn't show that they're right.", "quantities": [{"quantity": "the relaxation volume with the Fermi level tied to the conduction band's edge, in Å³", "methods_and_checks": ["Plane-wave PAW DFT, from supercells' stresses, with each method on its own lattice. Against measurements, and as a share of their mean size, HSE06 missed the volumes of 12 dopants in Si, Ge, GaAs and diamond by 20% on average, the pressure shifts of 16 levels in Si, Ge, GaAs and InP by 19%, and the traceless dipoles of 6 defects in Si and diamond by 26%, with every clear sign right. Most of those levels' shifts are largely the band's own. No other host was checked, and so no oxide or nitride."], "members": [{"member": "F on a site of N", "HSE06": 11.9, "DD-r²SCAN": 11.5, "r²SCAN": 11.8}, {"member": "a vacancy of N", "HSE06": 5.6, "DD-r²SCAN": 5.2, "r²SCAN": 5.3}], "agreement": {"margin": 0.7, "all methods": {"on_each_member's_sign": {"agree": 2, "disagree": 0}, "on_each_pair's_order": {"agree": 1, "disagree": 0}}, "DD-r²SCAN against HSE06": {"on_each_member's_sign": {"agree": 2, "disagree": 0}, "on_each_pair's_order": {"agree": 1, "disagree": 0}, "mean_difference": -0.4, "mean_absolute_difference_as_percent_of_the_mean_size": 4.6, "mean_absolute_difference_in_changes_between_members_as_percent_of_their_mean_size": 0.0}, "r²SCAN against HSE06": {"on_each_member's_sign": {"agree": 2, "disagree": 0}, "on_each_pair's_order": {"agree": 1, "disagree": 0}, "mean_difference": -0.2, "mean_absolute_difference_as_percent_of_the_mean_size": 2.3, "mean_absolute_difference_in_changes_between_members_as_percent_of_their_mean_size": 3.2}}}]}